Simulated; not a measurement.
{"material": "Fm-3m Al(100) on Pc Ag₂ZnSiO₄(010)", "family": "metals on semiconductors and insulators", "design": {"substrate": "Ag2ZnSiO4", "film": "Al", "fit": 1}, "method": "One abrupt interface between two stoichiometric slabs in vacuum, at 0 K, with the film strained to the substrate. Indices are on the axes of each space group's standard setting. Each crystal was relaxed beforehand in r²SCAN+rVV10 in VASP. The learned potential PET-MAD ranked its faces and endings, and with D3 chose the arrangement, and but for magnetic metals and some other magnets set the film's thinning and inner displacements and each slab's far face, which DFT holds as they are. r²SCAN+rVV10 in our DFT code (PAW, 480 eV, dipole correction) relaxed up to 6 Å on each side of the interface, and the same atoms of each slab alone, for up to three pairs of endings. The values are those of the pair with the highest work of separation less the cost of its two cuts, which is the potential's less what the bare slabs gain in DFT. Band edges are those of the unstrained bulk crystals in HSE06, plus any spin–orbit shift from r²SCAN in VASP, lined up by the atoms' potentials in each slab's middle, and followed to the interface along any field there.", "check_against_measurements": {"summary": "The barriers were compared with published measurements on 249 pairs, whatever face was measured and with a pair's two barriers related by its measured gap, and were 0.45 eV off for electrons and 0.53 for holes (root mean square), with the largest misses on wide gaps. Their differences between two substrates under one metal beat predicting none, though for electrons only narrowly without the gaps of over 5 eV, but those between two metals on one substrate didn't: they were 0.44 eV off against 0.38, though 70% of those measured at 0.2 eV or more had the right sign. The works were compared with those of 62 pairs, mostly from liquid drops on ceramics or glass and then raised by 28% (the median by which the solid metals' calculated surface energies exceed their liquids' measured surface tensions), and were 0.76 J/m² too high on average, most of all on nitrides, SiC and diamond, and their differences were worse than predicting none (1.04 against 0.54 J/m²). The dipole is unchecked. Where two metals' barriers were calculated to differ by 0.65 eV or more, the measured difference was typically a third of that, so a ranking of metals is the calculation's, and may not hold in real contacts. The 25 electron barriers that were calculated at 0.6 eV or less, with 1.5 eV or more for holes, were 0.5 eV too low on average. About a fifth of the library was added after this comparison: most of its magnets, ordered alloys and semimetals, every crystal of over 24 atoms, and those with Pr, Nd or a noble gas. Eleven electron barriers with those metals, seven of them Cr's, were then 0.77 eV off, or 0.43 without Cr on BN, which was 2.2 eV too low. Three more were stopped unfinished.", "properties": {"electron barrier": {"bar": "missed, with an error in a change of substrate of 0.63 eV, against a bar of 0.40 and 1.31 for predicting no change", "least_change_taken_as_resolved": "0.65 eV"}, "hole barrier": {"bar": "missed, with an error in a change of substrate of 0.80 eV, against a bar of 0.40 and 1.71 for predicting no change", "least_change_taken_as_resolved": "0.8 eV"}}, "failed": {"a barrier's change between two metals on one substrate": "an error of 0.44 eV, against a bar of 0.40 and 0.38 for predicting no change", "work of separation": "an error in a change of 1.04 J/m², against a bar of 0.45 and 0.54 for predicting no change"}}, "warnings": ["Nothing tests how far the two crystals would react in time, or whether this interface could be grown. Other faces, endings or oxygen contents can give very different values."], "caution": "Some of these results are doubtful; see the notes after them.", "substrate": {"formula": "Ag2ZnSiO4", "space_group": "Pc", "lattice_lengths_A": [5.418, 5.459, 8.739], "face": "(010)", "cells_in_the_ending": 1, "outer_planes_before_relaxing": "AgZnO, O at 0.3 Å, AgSiO at 0.8 Å, O at 1.4 Å", "on_the_relaxed_bare_face": "each element's outermost atom lies at a depth of 0.0 Å for O, 0.4 Å for Ag, 0.7 Å for Zn and 0.8 Å for Si", "hse06_gap_eV": 2.18, "r2scan_rvv10_gap_without_spin_orbit_coupling_eV": 0.99, "spin_orbit_coupling_included": true, "bare_ionisation_energy_eV": 6.98, "bare_electron_affinity_eV": 4.8}, "film": {"formula": "Al", "space_group": "Fm-3m", "lattice_lengths_A": [3.978, 3.978, 3.978], "face": "(100)", "cells_in_the_ending": 1, "outer_planes_before_relaxing": "Al, Al at 2.0 Å", "note": "The lattice lengths are the unstrained crystal's, and the bare levels the strained film's.", "bare_work_function_eV": 4.3}, "fit": "10 cells of Al(100) on 2 of Ag₂ZnSiO₄(010), with [011] along [100], in 75.3 Å² and 220 atoms; the film is strained by −0.9% and −3.9% in the plane and +2.9% along its normal", "values": {"electron_barrier_eV": 0.05, "hole_barrier_eV": 2.12, "work_of_separation_J_per_m2": 2.02, "shortest_distance_across_A": 1.82, "interface_dipole_eV": -0.56}, "standard_errors": {"electron_barrier_eV": 0.2, "hole_barrier_eV": 0.2, "interface_dipole_eV": 0.2}, "definitions": {"electron_barrier_eV": "The substrate's conduction edge less the Fermi level.", "hole_barrier_eV": "The Fermi level less the substrate's valence edge.", "work_of_separation_J_per_m2": "The energy to part the interface into two relaxed slabs, with the film still strained.", "shortest_distance_across_A": "The shortest distance between an atom of the substrate and one of the film.", "interface_dipole_eV": "How far joining raises the film's levels against the substrate's, from where a common vacuum level puts them.", "standard_errors": "Rough allowances for tied endings, a field in a slab, charge in r²SCAN's bands or a semimetal's gap on the k-mesh. They aren't statistical, and leave out the method's own error."}, "search": ["the learned potential PET-MAD, with D3's dispersion, relaxed 32 placings, and has a work of separation of 2.01 J/m² for this one", "Ag₂ZnSiO₄ ends, before relaxing and in one cell of its face, in AgZnO, O at 0.3 Å, AgSiO at 0.8 Å, O at 1.4 Å"], "other_endings": [], "bonding": "shortest distance across 1.82 Å (Al–O, the film's atom first); contacts within 1.17 times their covalent radii and 0.7 Å of both atoms' shortest: Al–O 6.6 per nm² at 1.82–1.87 Å, Al–Zn 1.3 per nm² at 2.54 Å, Al–Ag 12.0 per nm² at 2.56–2.82 Å", "structure": {"cell_A": [[5.418, 0.0, 0.0], [-0.234, 13.894, 0.0], [0.0, 0.0, 51.2]], "symbols": "O Zn Ag O O Ag Si O O Si Ag O O Ag Zn O O Zn Ag O O Ag Si O O Si Ag O O Ag Zn O O Zn Ag O O Ag Si O O Si Ag O O Ag Zn O O Zn Ag O O Ag Si O O Si Ag O O Ag Zn O O Zn Ag O O Ag Si O O Si Ag O O Ag Zn O O Zn Ag O O Ag Si O O Si Ag O O Ag Zn O O Zn Ag O O Ag Si O O Si Ag O O Ag Zn O O Zn Ag O O Ag Si O O Si Ag O O Ag Zn O O Zn Ag O O Ag Si O O Si Ag O O Ag Zn O O Zn Ag O O Ag Si O O Si Ag O O Ag Zn O Al Al Al Al Al Al Al Al Al Al Al Al Al Al Al Al Al Al Al Al Al Al Al Al Al Al Al Al Al Al Al Al Al Al Al Al Al Al Al Al Al Al Al Al Al Al Al Al Al Al Al Al Al Al Al Al Al Al Al Al", "substrate_atoms": 160, "positions_from_the_learned_potential_A": [[2.25, 6.5, 6.71], [0.16, 3.64, 7.43], [0.1, 6.99, 7.17], [1.98, 3.81, 7.06], [4.33, 5.03, 7.44], [2.63, 1.66, 7.2], [2.71, 5.21, 7.55], [4.94, 2.0, 8.16], [2.27, 5.39, 9.15], [-0.01, 1.7, 9.71], [-0.05, 5.24, 9.87], [1.58, 1.45, 9.82], [4.6, 0.39, 10.25], [2.7, 3.42, 10.25], [2.59, 6.92, 10.3], [5.01, 3.04, 10.58], [2.24, 6.5, 12.19], [-0.03, 3.46, 12.44], [-0.05, 6.92, 12.48], [1.87, 3.85, 12.51], [4.27, 4.94, 12.97], [2.66, 1.72, 12.98], [2.66, 5.18, 13.07], [4.98, 1.95, 13.59], [2.21, 5.43, 14.62], [0.01, 1.7, 15.15], [5.31, 5.2, 15.24], [1.62, 1.47, 15.25], [4.64, 0.38, 15.71], [2.72, 3.45, 15.74], [2.62, 6.93, 15.78], [5.01, 3.03, 16.03], [2.24, 6.5, 17.65], [-0.03, 3.46, 17.9], [-0.05, 6.92, 17.94], [1.87, 3.85, 17.97], [4.27, 4.94, 18.43], [2.66, 1.72, 18.44], [2.66, 5.18, 18.53], [4.98, 1.95, 19.05], [2.21, 5.43, 20.08], [0.01, 1.7, 20.61], [5.31, 5.2, 20.69], [1.62, 1.47, 20.71], [4.64, 0.38, 21.17], [2.72, 3.45, 21.19], [2.62, 6.93, 21.24], [5.01, 3.03, 21.49], [2.24, 6.5, 23.11], [-0.03, 3.46, 23.36], [-0.05, 6.92, 23.4], [1.87, 3.85, 23.43], [4.27, 4.94, 23.88], [2.66, 1.72, 23.9], [2.66, 5.18, 23.99], [4.98, 1.95, 24.51], [2.21, 5.43, 25.54], [0.01, 1.7, 26.07], [5.31, 5.2, 26.15], [1.62, 1.47, 26.17], [4.64, 0.38, 26.63], [2.72, 3.45, 26.65], [2.62, 6.93, 26.7], [5.01, 3.03, 26.95], [2.09, 6.51, 28.5], [5.31, 3.49, 28.85], [5.25, 7.12, 28.79], [1.78, 3.87, 28.93], [4.19, 5.0, 29.13], [2.69, 1.76, 29.11], [2.61, 5.21, 29.35], [4.76, 2.32, 30.37], [2.26, 5.56, 30.93], [0.14, 1.62, 31.57], [0.29, 5.42, 32.11], [1.62, 1.21, 31.16], [4.66, 0.37, 32.22], [3.11, 4.2, 32.47], [3.0, 7.11, 31.94], [0.3, 2.59, 32.94], [2.14, 13.45, 6.71], [0.04, 10.59, 7.43], [0.22, 0.05, 7.17], [1.86, 10.76, 7.06], [4.22, 11.98, 7.44], [2.51, 8.61, 7.2], [2.59, 12.16, 7.55], [4.82, 8.95, 8.16], [2.16, 12.34, 9.15], [-0.13, 8.65, 9.71], [-0.17, 12.18, 9.87], [1.47, 8.4, 9.82], [4.49, 7.34, 10.25], [2.58, 10.36, 10.25], [2.47, 13.86, 10.3], [4.89, 9.99, 10.58], [2.13, 13.45, 12.19], [-0.15, 10.4, 12.44], [-0.17, 13.87, 12.48], [1.76, 10.8, 12.51], [4.15, 11.89, 12.97], [2.54, 8.67, 12.98], [2.54, 12.12, 13.07], [4.86, 8.9, 13.59], [2.09, 12.37, 14.62], [-0.11, 8.65, 15.15], [5.19, 12.15, 15.24], [1.5, 8.42, 15.25], [4.53, 7.33, 15.71], [2.6, 10.4, 15.74], [2.5, 13.88, 15.78], [4.9, 9.97, 16.03], [2.13, 13.45, 17.65], [-0.15, 10.4, 17.9], [-0.17, 13.87, 17.94], [1.76, 10.8, 17.97], [4.15, 11.89, 18.43], [2.54, 8.67, 18.44], [2.54, 12.12, 18.53], [4.86, 8.9, 19.05], [2.09, 12.37, 20.08], [-0.11, 8.65, 20.61], [5.19, 12.15, 20.69], [1.5, 8.42, 20.71], [4.53, 7.33, 21.17], [2.6, 10.4, 21.19], [2.5, 13.88, 21.24], [4.9, 9.97, 21.49], [2.13, 13.45, 23.11], [-0.15, 10.4, 23.36], [-0.17, 13.87, 23.4], [1.76, 10.8, 23.43], [4.15, 11.89, 23.88], [2.54, 8.67, 23.9], [2.54, 12.12, 23.99], [4.86, 8.9, 24.51], [2.09, 12.37, 25.54], [-0.11, 8.65, 26.07], [5.19, 12.15, 26.15], [1.5, 8.42, 26.17], [4.53, 7.33, 26.63], [2.6, 10.4, 26.65], [2.5, 13.88, 26.7], [4.9, 9.97, 26.95], [1.95, 13.45, 28.54], [-0.14, 10.55, 28.84], [5.37, 0.29, 28.92], [1.78, 10.79, 28.82], [4.14, 12.08, 29.0], [2.9, 8.74, 29.0], [2.56, 12.14, 29.33], [4.99, 9.96, 30.77], [2.28, 12.23, 30.95], [0.27, 8.63, 31.38], [0.28, 11.8, 32.23], [1.86, 8.51, 31.1], [4.76, 7.33, 31.0], [3.01, 10.35, 32.29], [2.44, 13.79, 32.05], [0.24, 8.62, 33.07], [0.39, 4.18, 44.49], [4.43, 5.57, 42.43], [0.39, 4.18, 40.37], [4.43, 5.57, 38.31], [0.37, 4.15, 36.25], [4.39, 5.62, 34.32], [0.44, 1.4, 44.49], [4.48, 2.79, 42.43], [0.44, 1.4, 40.37], [4.48, 2.8, 38.33], [0.46, 1.4, 36.24], [4.39, 2.86, 34.24], [0.25, 12.51, 44.49], [4.52, 0.01, 42.43], [0.25, 12.52, 40.37], [4.53, 0.03, 38.32], [0.26, 12.53, 36.36], [4.37, 13.88, 34.05], [0.3, 9.74, 44.49], [4.34, 11.13, 42.43], [0.3, 9.74, 40.37], [4.34, 11.11, 38.35], [0.28, 9.73, 36.29], [4.34, 11.19, 34.37], [0.34, 6.96, 44.49], [4.38, 8.35, 42.43], [0.35, 6.96, 40.37], [4.38, 8.34, 38.34], [0.32, 7.0, 36.28], [4.25, 8.38, 34.21], [3.1, 4.18, 44.49], [1.72, 5.57, 42.43], [3.1, 4.18, 40.37], [1.7, 5.56, 38.32], [3.07, 4.18, 36.33], [1.68, 5.58, 34.35], [3.15, 1.4, 44.49], [1.77, 2.79, 42.43], [3.15, 1.4, 40.37], [1.76, 2.78, 38.31], [3.2, 1.42, 36.25], [1.73, 2.73, 34.14], [2.96, 12.51, 44.49], [1.81, 0.01, 42.43], [2.96, 12.52, 40.37], [1.82, 0.03, 38.34], [3.0, 12.52, 36.33], [1.65, 13.84, 34.44], [3.01, 9.74, 44.49], [1.63, 11.13, 42.43], [3.01, 9.74, 40.37], [1.63, 11.13, 38.32], [2.99, 9.71, 36.32], [1.64, 11.12, 34.39], [3.05, 6.96, 44.49], [1.67, 8.35, 42.43], [3.05, 6.96, 40.37], [1.66, 8.35, 38.34], [3.03, 6.96, 36.33], [1.67, 8.32, 34.19]], "relaxed_positions_A": [[2.25, 6.5, 6.71], [0.16, 3.64, 7.43], [0.1, 6.99, 7.17], [1.98, 3.81, 7.06], [4.33, 5.03, 7.44], [2.63, 1.66, 7.2], [2.71, 5.21, 7.55], [4.94, 2.0, 8.16], [2.27, 5.39, 9.15], [-0.01, 1.7, 9.71], [-0.05, 5.24, 9.87], [1.58, 1.45, 9.82], [4.6, 0.39, 10.25], [2.7, 3.42, 10.25], [2.59, 6.92, 10.3], [5.01, 3.04, 10.58], [2.24, 6.5, 12.19], [-0.03, 3.46, 12.44], [-0.05, 6.92, 12.48], [1.87, 3.85, 12.51], [4.27, 4.94, 12.97], [2.66, 1.72, 12.98], [2.66, 5.18, 13.07], [4.98, 1.95, 13.59], [2.21, 5.43, 14.62], [0.01, 1.7, 15.15], [5.31, 5.2, 15.24], [1.62, 1.47, 15.25], [4.64, 0.38, 15.71], [2.72, 3.45, 15.74], [2.62, 6.93, 15.78], [5.01, 3.03, 16.03], [2.24, 6.5, 17.65], [-0.03, 3.46, 17.9], [-0.05, 6.92, 17.94], [1.87, 3.85, 17.97], [4.27, 4.94, 18.43], [2.66, 1.72, 18.44], [2.66, 5.18, 18.53], [4.98, 1.95, 19.05], [2.21, 5.43, 20.08], [0.01, 1.7, 20.61], [5.31, 5.2, 20.69], [1.62, 1.47, 20.71], [4.64, 0.38, 21.17], [2.72, 3.45, 21.19], [2.62, 6.93, 21.24], [5.01, 3.03, 21.49], [2.24, 6.5, 23.11], [-0.03, 3.46, 23.36], [-0.05, 6.92, 23.4], [1.87, 3.85, 23.43], [4.27, 4.94, 23.88], [2.66, 1.72, 23.9], [2.66, 5.18, 23.99], [4.98, 1.95, 24.51], [2.21, 5.43, 25.54], [0.01, 1.7, 26.07], [5.31, 5.2, 26.15], [1.62, 1.47, 26.17], [4.64, 0.38, 26.63], [2.72, 3.45, 26.65], [2.62, 6.93, 26.7], [5.01, 3.03, 26.95], [2.02, 6.51, 28.48], [5.29, 3.5, 28.86], [5.19, 7.16, 28.78], [1.77, 3.84, 28.91], [4.15, 5.02, 29.0], [2.78, 1.76, 29.12], [2.58, 5.2, 29.3], [4.66, 2.49, 30.47], [2.3, 5.51, 30.9], [0.06, 1.67, 31.58], [0.32, 5.43, 32.12], [1.48, 1.17, 31.05], [4.57, 0.45, 32.23], [3.16, 4.13, 32.42], [3.02, 7.06, 31.92], [0.34, 2.58, 32.98], [2.14, 13.45, 6.71], [0.04, 10.59, 7.43], [0.22, 0.05, 7.17], [1.86, 10.76, 7.06], [4.22, 11.98, 7.44], [2.51, 8.61, 7.2], [2.59, 12.16, 7.55], [4.82, 8.95, 8.16], [2.16, 12.34, 9.15], [-0.13, 8.65, 9.71], [-0.17, 12.18, 9.87], [1.47, 8.4, 9.82], [4.49, 7.34, 10.25], [2.58, 10.36, 10.25], [2.47, 13.86, 10.3], [4.89, 9.99, 10.58], [2.13, 13.45, 12.19], [-0.15, 10.4, 12.44], [-0.17, 13.87, 12.48], [1.76, 10.8, 12.51], [4.15, 11.89, 12.97], [2.54, 8.67, 12.98], [2.54, 12.12, 13.07], [4.86, 8.9, 13.59], [2.09, 12.37, 14.62], [-0.11, 8.65, 15.15], [5.19, 12.15, 15.24], [1.5, 8.42, 15.25], [4.53, 7.33, 15.71], [2.6, 10.4, 15.74], [2.5, 13.88, 15.78], [4.9, 9.97, 16.03], [2.13, 13.45, 17.65], [-0.15, 10.4, 17.9], [-0.17, 13.87, 17.94], [1.76, 10.8, 17.97], [4.15, 11.89, 18.43], [2.54, 8.67, 18.44], [2.54, 12.12, 18.53], [4.86, 8.9, 19.05], [2.09, 12.37, 20.08], [-0.11, 8.65, 20.61], [5.19, 12.15, 20.69], [1.5, 8.42, 20.71], [4.53, 7.33, 21.17], [2.6, 10.4, 21.19], [2.5, 13.88, 21.24], [4.9, 9.97, 21.49], [2.13, 13.45, 23.11], [-0.15, 10.4, 23.36], [-0.17, 13.87, 23.4], [1.76, 10.8, 23.43], [4.15, 11.89, 23.88], [2.54, 8.67, 23.9], [2.54, 12.12, 23.99], [4.86, 8.9, 24.51], [2.09, 12.37, 25.54], [-0.11, 8.65, 26.07], [5.19, 12.15, 26.15], [1.5, 8.42, 26.17], [4.53, 7.33, 26.63], [2.6, 10.4, 26.65], [2.5, 13.88, 26.7], [4.9, 9.97, 26.95], [1.98, 13.48, 28.55], [-0.15, 10.52, 28.85], [5.4, 0.24, 28.92], [1.77, 10.81, 28.81], [4.15, 12.07, 28.99], [2.84, 8.73, 28.98], [2.56, 12.15, 29.33], [5.03, 9.95, 30.78], [2.3, 12.24, 30.94], [0.29, 8.6, 31.36], [0.29, 11.78, 32.26], [1.87, 8.48, 31.08], [4.78, 7.32, 30.98], [3.03, 10.34, 32.31], [2.36, 13.84, 32.0], [0.24, 8.58, 33.05], [0.38, 4.19, 44.51], [4.42, 5.58, 42.44], [0.39, 4.19, 40.38], [4.42, 5.58, 38.32], [0.38, 4.17, 36.25], [4.4, 5.64, 34.31], [0.43, 1.41, 44.51], [4.47, 2.8, 42.44], [0.43, 1.41, 40.38], [4.47, 2.8, 38.33], [0.43, 1.41, 36.22], [4.43, 2.88, 34.26], [0.24, 12.52, 44.51], [4.52, 0.02, 42.44], [0.25, 12.53, 40.38], [4.53, 0.04, 38.32], [0.25, 12.53, 36.37], [4.33, 13.87, 34.02], [0.29, 9.75, 44.51], [4.33, 11.14, 42.44], [0.29, 9.75, 40.38], [4.33, 11.13, 38.37], [0.28, 9.73, 36.28], [4.34, 11.22, 34.4], [0.34, 6.97, 44.51], [4.38, 8.36, 42.44], [0.34, 6.97, 40.38], [4.38, 8.34, 38.35], [0.33, 6.99, 36.27], [4.25, 8.42, 34.2], [3.09, 4.19, 44.51], [1.71, 5.58, 42.44], [3.1, 4.19, 40.38], [1.7, 5.58, 38.33], [3.08, 4.19, 36.32], [1.7, 5.58, 34.35], [3.14, 1.41, 44.51], [1.76, 2.8, 42.44], [3.14, 1.41, 40.38], [1.75, 2.79, 38.33], [3.18, 1.42, 36.23], [1.78, 2.73, 34.15], [2.95, 12.52, 44.51], [1.81, 0.02, 42.44], [2.95, 12.53, 40.38], [1.82, 0.03, 38.36], [2.99, 12.54, 36.33], [1.62, 13.82, 34.43], [3.0, 9.75, 44.51], [1.62, 11.14, 42.44], [3.0, 9.75, 40.38], [1.62, 11.13, 38.35], [2.99, 9.73, 36.33], [1.65, 11.13, 34.41], [3.05, 6.97, 44.51], [1.67, 8.36, 42.44], [3.05, 6.97, 40.38], [1.66, 8.35, 38.35], [3.04, 6.98, 36.31], [1.66, 8.34, 34.18]], "largest_force_eV_per_A": 0.065}, "notes_on_the_results": {"known_limit": "Against measurements of liquid metals on crystals with a gap, this method's works of separation did worse than predicting no change. They are those of ideal, clean faces, and can be many times the measured ones, above all on diamond, SiC and nitrides. ", "warnings": ["The Fermi level has reached r²SCAN's own conduction band, whose carriers hold it back, so the barriers are less sure. The edges are read just behind the relaxed atoms.", "The joined cell has rearranged, moving an atom of O in Ag₂ZnSiO₄ by 1.7 Å, and another search could end elsewhere."]}, "run_times": ["structure search with the learned potential PET-MAD and D3 (220 atoms): 603 s on 16 vCPUs (AMD EPYC).", "r²SCAN+rVV10 potentials and edges of a bulk crystal in our DFT code (16 atoms): 14 s on 16 vCPUs (Intel Xeon).", "HSE06 band edges of a bulk crystal in our DFT code (16 atoms): 18 s on 16 vCPUs (AMD EPYC).", "r²SCAN+rVV10 relaxation of a slab in our DFT code, 3 runs (60 to 220 atoms): 43 to 1,128 s each on 16 vCPUs (AMD EPYC, Intel Xeon).", "r²SCAN+rVV10 single point of a slab in our DFT code, 3 runs (60 to 220 atoms): 10 to 551 s each on 16 vCPUs (AMD EPYC, Intel Xeon)."]}